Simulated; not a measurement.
{"material": "I-43d Bi₄Ge₃O₁₂(110) on P-3m1 SrMg₂N₂(10-11)", "family": "junctions of semiconductors and insulators", "design": {"substrate": "SrMg2N2", "film": "Bi4Ge3O12", "fit": 1}, "method": "One abrupt interface between two stoichiometric slabs in vacuum, at 0 K, with the film strained to the substrate. Indices are on the axes of each space group's standard setting. Each crystal was relaxed beforehand in r²SCAN+rVV10 in VASP. The learned potential PET-MAD ranked its faces and endings, and with D3 chose the arrangement, and but for magnetic metals and some other magnets set the film's thinning and inner displacements and each slab's far face, which DFT holds as they are. r²SCAN+rVV10 in our DFT code (PAW, 480 eV, dipole correction) relaxed up to 6 Å on each side of the interface, and the same atoms of each slab alone, for up to three pairs of endings. The values are those of the pair with the highest work of separation less the cost of its two cuts, which is the potential's less what the bare slabs gain in DFT. That pair's bare film is then compared, by its shape, with a table, made once beforehand, of the substrates that this library's calculations relaxed for the same cut of its face. Here the most like of them lies clearly above the lowest in a cell that tiles this one, of those with no more paired anions. So the film is also started from that lowest slab, strained to fit, and relaxed and run in the same way as the search's. It ends 0.24 J/m² lower, so the work of separation, the film's bare levels and the dipole are that film's. The field that carries the film's band edges to the interface in the joined cell is still fitted with the search's own film. Band edges are those of the unstrained bulk crystals in HSE06, plus any spin–orbit shift, lined up by the atoms' potentials in each slab's middle, and followed to the interface along any field there. The spin–orbit shifts of Bi₄Ge₃O₁₂ are HSE06's own, on that build. They're how far the whole zone's edges move, against the mean potential, when the coupling is turned on. The spin–orbit shifts of SrMg₂N₂ are from r²SCAN in VASP.", "check_against_measurements": {"summary": "The valence offsets were compared with published measurements on 103 pairs, whatever face was measured, and the conduction offsets on 40, many of them derived from measured gaps. They were 0.91 and 0.93 eV off (root mean square). Half of the valence offsets were within 0.38 eV, but 19 missed by over 1 eV, and the worst by 3.9 eV. Sorted afterwards, those with a face that is said to be made neutral by a partly filled plane, or with a warning of a field, did no better than predicting no change, and those with a gap of over 6 eV were about 1.2 eV off. The work and the dipole are unchecked. About a fifth of the library was added after this comparison: most of its magnets, ordered alloys and semimetals, every crystal of over 24 atoms, and those with Pr, Nd or a noble gas.", "properties": {"valence offset": {"bar": "missed, with a mean error in a change of 0.92 eV, against a bar of 0.35 and 1.76 for predicting no change", "least_change_taken_as_resolved": "0.95 eV"}, "conduction offset": {"bar": "missed, with a mean error in a change of 0.70 eV, against a bar of 0.35 and 1.42 for predicting no change", "least_change_taken_as_resolved": "0.95 eV"}}}, "warnings": ["Only those faces of Bi₄Ge₃O₁₂ that have small cells were tried, so it may have one of lower energy.", "Nothing tests how far the two crystals would react in time, or whether this interface could be grown. Other faces, endings or oxygen contents can give very different values."], "caution": "Some of these results are doubtful; see the notes after them.", "substrate": {"formula": "SrMg2N2", "space_group": "P-3m1", "lattice_lengths_A": [3.603, 3.603, 6.334], "face": "(10-11)", "cells_in_the_ending": 1, "outer_planes_before_relaxing": "Mg, SrN₂ at 0.8 Å, Mg at 1.7 Å, Mg at 2.8 Å", "on_the_relaxed_bare_face": "each element's outermost atom lies at a depth of 0.0 Å for Mg, 0.5 Å for Sr and 0.5 Å for N", "hse06_gap_eV": 2.95, "r2scan_rvv10_gap_without_spin_orbit_coupling_eV": 2.42, "spin_orbit_coupling_included": true, "bare_ionisation_energy_eV": 3.59, "bare_electron_affinity_eV": 0.64}, "film": {"formula": "Bi4Ge3O12", "space_group": "I-43d", "lattice_lengths_A": [10.468, 10.468, 10.468], "face": "(110)", "cells_in_the_ending": 1, "outer_planes_before_relaxing": "Bi, O₂ at 0.5 Å, GeO₂ at 1.1 Å, BiO at 1.3 Å (the cut goes through a plane of Bi₂, and leaves it partly filled, with Bi)", "on_the_relaxed_bare_face": "each element's outermost atom lies at a depth of 0.0 Å for O, 0.8 Å for Bi and 1.3 Å for Ge", "note": "The lattice lengths are the unstrained crystal's, and the bare levels the strained film's.", "hse06_gap_eV": 4.44, "r2scan_rvv10_gap_without_spin_orbit_coupling_eV": 4.15, "spin_orbit_coupling_included": true, "bare_ionisation_energy_eV": 7.3, "bare_electron_affinity_eV": 2.86}, "fit": "1 cell of Bi₄Ge₃O₁₂(110) on 3 of SrMg₂N₂(10-11), with [1-11] along [1-10-1], in 76.3 Å² and 200 atoms; the film is strained by +3.2% and −4.6% in the plane and +1.1% along its normal", "values": {"valence_offset_eV": -1.97, "conduction_offset_eV": -0.48, "work_of_separation_J_per_m2": 1.51, "shortest_distance_across_A": 1.84, "interface_dipole_eV": 1.74, "alignment": "staggered (type II), with the lower conduction edge in Bi₄Ge₃O₁₂ and the higher valence edge in SrMg₂N₂"}, "standard_errors": {}, "definitions": {"valence_offset_eV": "The film's valence edge less the substrate's.", "conduction_offset_eV": "The film's conduction edge less the substrate's.", "work_of_separation_J_per_m2": "The energy to part the interface into two relaxed slabs, with the film still strained.", "shortest_distance_across_A": "The shortest distance between an atom of the substrate and one of the film.", "interface_dipole_eV": "How far joining raises the film's levels against the substrate's, from where a common vacuum level puts them."}, "search": ["the learned potential PET-MAD, with D3's dispersion, relaxed 32 placings of 2 pairs of endings, and has a work of separation of 1.81 J/m² for this one, against its own bare slabs", "SrMg₂N₂ ends, before relaxing and in one cell of its face, in Mg, SrN₂ at 0.8 Å, Mg at 1.7 Å, Mg at 2.8 Å", "Bi₄Ge₃O₁₂ ends, before relaxing and in one cell of its face, in Bi, O₂ at 0.5 Å, GeO₂ at 1.1 Å, BiO at 1.3 Å (the cut goes through a plane of Bi₂, and leaves it partly filled, with Bi)"], "other_endings": ["with Bi₄Ge₃O₁₂ ending in O, Bi at 0.6 Å, O at 1.0 Å, GeO₂ at 1.7 Å (the cut goes through a plane of GeO₂, and leaves it partly filled, with O), the search's own cells rank 0.57 J/m² behind in the same DFT, and that pair was taken no further"], "bonding": "shortest distance across 1.84 Å (Ge–N, the film's atom first); contacts within 1.17 times their covalent radii and 0.7 Å of both atoms' shortest: Ge–N 1.3 per nm² at 1.84 Å, O–Mg 6.6 per nm² at 1.96–2.16 Å, Bi–N 2.6 per nm² at 2.17–2.27 Å, O–Sr 6.6 per nm² at 2.53–2.66 Å", "structure": {"cell_A": [[-5.404, -7.061, 0.0], [5.404, -7.061, 0.0], [0.0, 0.0, 50.4]], "symbols": "Mg N Sr N Mg Mg N Sr N Mg Mg N Sr N Mg Mg N Sr N Mg Mg N Sr N Mg Mg N Sr N Mg Mg N Sr N Mg Mg N Sr N Mg Mg N Sr N Mg Mg N Sr N Mg Mg N Sr N Mg Mg N Sr N Mg Mg N Sr N Mg Mg N Sr N Mg Mg N Sr N Mg Mg N Sr N Mg Mg N Sr N Mg Mg N Sr N Mg Mg N Sr N Mg Mg N Sr N Mg Mg N Sr N Mg Bi O O Ge O O Bi O O Ge O O Bi O O Ge O O Bi Bi O O Ge O O Bi O O Ge O O Bi O O Ge O O Bi Bi O O Ge O O Bi O O Ge O O Bi O O Ge O O Bi Bi O O Ge O O Bi O O Ge O O Bi O O Ge O O Bi Bi O O Ge O O Bi O O Ge O O Bi O O Ge O O Bi", "substrate_atoms": 105, "positions_from_the_learned_potential_A": [[-1.8, -4.28, 6.55], [-0.0, -3.34, 7.06], [3.61, -8.21, 7.02], [-1.8, -6.25, 7.47], [-0.0, -5.32, 8.15], [-0.0, -2.84, 9.14], [3.6, -8.95, 9.83], [-1.8, -6.93, 10.02], [-0.0, -4.83, 10.2], [-1.8, -3.88, 10.84], [3.6, -8.53, 11.97], [0.0, -0.51, 12.66], [0.0, -5.51, 12.8], [-1.8, -3.46, 12.95], [0.0, -2.5, 13.64], [-0.0, -0.09, 14.77], [0.0, -6.19, 15.46], [-1.8, -4.14, 15.6], [-0.0, -2.08, 15.75], [3.6, -8.18, 16.44], [-0.0, -5.78, 17.57], [-1.8, -4.81, 18.26], [0.0, -2.76, 18.4], [3.6, -7.76, 18.55], [-1.8, -6.8, 19.23], [-1.78, -4.39, 20.39], [0.02, -3.45, 21.14], [3.63, -8.42, 21.23], [-1.81, -6.4, 21.35], [0.04, -5.46, 22.03], [-0.14, -3.1, 23.39], [3.59, -9.06, 23.81], [-2.13, -6.79, 24.05], [0.23, -5.06, 24.1], [3.17, -9.38, 25.9], [1.8, -4.28, 6.55], [-1.8, -10.4, 7.06], [-3.6, -8.21, 7.02], [1.8, -6.25, 7.47], [3.6, -5.32, 8.15], [-1.8, -9.9, 9.14], [-3.6, -8.95, 9.83], [1.8, -6.93, 10.02], [3.6, -4.83, 10.2], [1.8, -3.88, 10.84], [-3.6, -8.53, 11.97], [-1.8, -7.57, 12.66], [3.6, -5.51, 12.8], [1.8, -3.46, 12.95], [-1.8, -9.56, 13.64], [-1.8, -7.15, 14.77], [3.6, -6.19, 15.46], [1.8, -4.14, 15.6], [-1.8, -9.14, 15.75], [-3.6, -8.18, 16.44], [3.6, -5.78, 17.57], [1.8, -4.81, 18.26], [-1.8, -9.82, 18.4], [-3.6, -7.76, 18.55], [1.8, -6.8, 19.23], [1.81, -4.39, 20.39], [-1.81, -10.42, 21.06], [-3.65, -8.46, 21.24], [1.82, -6.38, 21.34], [3.65, -5.43, 22.0], [-1.74, -10.05, 23.19], [-3.62, -9.22, 24.2], [1.92, -7.11, 24.13], [3.77, -4.92, 23.97], [2.06, -4.25, 24.73], [-0.0, -11.35, 6.55], [1.8, -10.4, 7.06], [0.0, -8.21, 7.02], [-0.0, -13.31, 7.47], [-3.61, -5.32, 8.15], [1.8, -9.9, 9.14], [-0.0, -8.95, 9.83], [-0.0, -13.99, 10.02], [-3.6, -4.83, 10.2], [-0.0, -10.94, 10.84], [-0.0, -8.53, 11.97], [1.8, -7.57, 12.66], [-3.6, -5.51, 12.8], [-0.0, -10.52, 12.95], [1.8, -9.56, 13.64], [1.8, -7.15, 14.77], [-3.6, -6.19, 15.46], [0.0, -11.2, 15.6], [1.8, -9.14, 15.75], [0.0, -8.18, 16.44], [-3.6, -5.78, 17.57], [0.0, -11.87, 18.26], [1.8, -9.82, 18.4], [-0.0, -7.76, 18.55], [0.0, -13.86, 19.23], [-0.03, -11.41, 20.33], [1.8, -10.48, 20.99], [0.04, -8.42, 21.27], [-0.05, -13.47, 21.24], [-3.72, -5.49, 21.85], [2.12, -10.3, 23.15], [-0.11, -9.0, 23.96], [5.23, -7.03, 24.32], [-3.76, -5.09, 23.79], [0.16, -11.27, 24.73], [0.37, -7.31, 43.81], [2.46, -7.27, 43.61], [-3.96, -6.64, 43.85], [-0.4, -3.67, 43.13], [0.57, -2.49, 43.81], [0.26, -5.23, 42.98], [1.04, -11.75, 43.11], [-1.03, -12.11, 42.78], [-0.56, -9.27, 43.22], [3.51, -6.5, 42.43], [-1.95, -3.54, 42.44], [4.65, -7.74, 41.92], [-4.08, -8.01, 42.34], [0.28, -7.51, 41.67], [1.02, -10.28, 41.12], [-0.29, -9.21, 41.48], [-3.88, -5.87, 41.32], [2.6, -6.11, 40.94], [0.48, -5.71, 40.43], [3.17, -9.35, 40.56], [-0.02, -2.77, 40.27], [-1.43, -9.39, 40.17], [-3.19, -5.58, 39.74], [-1.82, -6.67, 39.6], [-2.29, -4.11, 39.42], [-1.38, -11.81, 39.42], [1.86, -4.4, 39.02], [0.84, -7.23, 38.95], [0.88, -2.96, 38.79], [0.92, -12.74, 38.56], [-3.53, -8.65, 38.37], [-1.38, -8.21, 38.18], [2.88, -8.91, 38.15], [3.61, -6.31, 37.96], [2.2, -7.34, 37.84], [-1.22, -10.58, 37.58], [-0.06, -3.28, 37.34], [-2.22, -3.57, 36.92], [-4.92, -7.1, 36.93], [-2.76, -6.8, 36.51], [1.48, -7.05, 36.27], [-0.5, -10.86, 36.01], [0.92, -9.83, 35.89], [0.2, -12.43, 35.7], [1.32, -4.68, 35.66], [-0.83, -5.1, 35.47], [3.62, -9.21, 35.29], [-1.82, -6.47, 35.06], [-1.8, -10.74, 34.83], [-0.87, -7.88, 34.67], [1.32, -8.27, 34.44], [0.36, -0.61, 34.4], [0.84, -3.22, 34.15], [-0.49, -2.09, 34.1], [1.48, -5.89, 33.84], [-2.75, -6.06, 33.63], [0.48, -12.92, 33.21], [-2.21, -9.39, 33.17], [-0.05, -9.6, 32.74], [-1.22, -2.36, 32.52], [2.22, -5.62, 32.27], [3.55, -6.75, 32.22], [3.07, -4.13, 31.97], [-1.39, -4.74, 31.92], [1.82, -11.43, 31.7], [-4.51, -7.21, 31.54], [0.89, -10.02, 31.29], [0.96, -5.69, 31.05], [1.84, -8.57, 30.91], [4.04, -8.22, 30.73], [-2.28, -8.83, 30.65], [-1.79, -6.3, 30.52], [-3.19, -7.34, 30.39], [-1.5, -3.45, 30.05], [-0.05, -10.43, 29.88], [-2.22, -10.71, 29.69], [0.54, -7.14, 29.48], [2.59, -6.65, 28.85], [-3.98, -7.13, 28.85], [-0.33, -3.64, 28.76], [1.11, -2.81, 29.22], [-0.09, -5.34, 28.46], [1.28, -12.37, 27.75], [-0.8, -12.25, 27.42], [-1.53, -8.98, 26.79], [3.1, -6.13, 27.23], [-0.92, -3.18, 27.14], [3.48, -7.44, 26.16], [-3.65, -8.86, 26.46], [0.66, -7.35, 26.36], [1.18, -10.12, 26.19], [-0.05, -8.86, 25.8], [-3.82, -6.73, 26.15], [1.91, -4.95, 26.57], [-0.39, -5.39, 26.17]], "relaxed_positions_A": [[-1.8, -4.28, 6.55], [-0.0, -3.34, 7.06], [3.61, -8.21, 7.02], [-1.8, -6.25, 7.47], [-0.0, -5.32, 8.15], [-0.0, -2.84, 9.14], [3.6, -8.95, 9.83], [-1.8, -6.93, 10.02], [-0.0, -4.83, 10.2], [-1.8, -3.88, 10.84], [3.6, -8.53, 11.97], [0.0, -0.51, 12.66], [0.0, -5.51, 12.8], [-1.8, -3.46, 12.95], [0.0, -2.5, 13.64], [0.0, -0.09, 14.77], [0.0, -6.19, 15.46], [-1.8, -4.14, 15.6], [0.0, -2.08, 15.75], [3.6, -8.18, 16.44], [0.0, -5.78, 17.57], [-1.8, -4.81, 18.26], [0.0, -2.76, 18.4], [3.6, -7.76, 18.55], [-1.8, -6.8, 19.23], [-1.78, -4.39, 20.38], [0.02, -3.45, 21.16], [3.64, -8.38, 21.23], [-1.81, -6.42, 21.37], [0.03, -5.45, 22.05], [-0.08, -3.07, 23.42], [3.62, -9.05, 23.82], [-2.15, -6.84, 24.04], [0.25, -5.06, 24.14], [3.15, -9.39, 25.89], [1.8, -4.28, 6.55], [-1.8, -10.4, 7.06], [-3.6, -8.21, 7.02], [1.8, -6.25, 7.47], [3.6, -5.32, 8.15], [-1.8, -9.9, 9.14], [-3.6, -8.95, 9.83], [1.8, -6.93, 10.02], [3.6, -4.83, 10.2], [1.8, -3.88, 10.84], [-3.6, -8.53, 11.97], [-1.8, -7.57, 12.66], [3.6, -5.51, 12.8], [1.8, -3.46, 12.95], [-1.8, -9.56, 13.64], [-1.8, -7.15, 14.77], [3.6, -6.19, 15.46], [1.8, -4.14, 15.6], [-1.8, -9.14, 15.75], [-3.6, -8.18, 16.44], [3.6, -5.78, 17.57], [1.8, -4.81, 18.26], [-1.8, -9.82, 18.4], [-3.6, -7.76, 18.55], [1.8, -6.8, 19.23], [1.8, -4.4, 20.4], [-1.81, -10.41, 21.07], [-3.66, -8.45, 21.19], [1.81, -6.39, 21.36], [3.64, -5.42, 22.02], [-1.82, -10.03, 23.2], [-3.62, -9.24, 24.24], [1.86, -7.16, 24.16], [3.78, -4.9, 23.99], [2.08, -4.28, 24.78], [-0.0, -11.35, 6.55], [1.8, -10.4, 7.06], [0.0, -8.21, 7.02], [-0.0, -13.31, 7.47], [-3.61, -5.32, 8.15], [1.8, -9.9, 9.14], [-0.0, -8.95, 9.83], [-0.0, -13.99, 10.02], [-3.6, -4.83, 10.2], [-0.0, -10.94, 10.84], [0.0, -8.53, 11.97], [1.8, -7.57, 12.66], [-3.6, -5.51, 12.8], [0.0, -10.52, 12.95], [1.8, -9.56, 13.64], [1.8, -7.15, 14.77], [-3.6, -6.19, 15.46], [0.0, -11.2, 15.6], [1.8, -9.14, 15.75], [0.0, -8.18, 16.44], [-3.6, -5.78, 17.57], [0.0, -11.87, 18.26], [1.8, -9.82, 18.4], [0.0, -7.76, 18.55], [0.0, -13.86, 19.23], [-0.03, -11.41, 20.33], [1.83, -10.49, 20.99], [0.05, -8.44, 21.3], [-0.05, -13.47, 21.25], [-3.73, -5.5, 21.86], [2.35, -10.4, 23.08], [-0.26, -8.95, 24.08], [5.21, -6.97, 24.36], [-3.71, -5.07, 23.82], [0.19, -11.12, 24.58], [0.36, -7.28, 43.73], [2.45, -7.24, 43.53], [-3.97, -6.6, 43.77], [-0.41, -3.63, 43.05], [0.56, -2.45, 43.73], [0.25, -5.19, 42.9], [1.03, -11.72, 43.03], [-1.04, -12.08, 42.7], [-0.57, -9.24, 43.14], [3.5, -6.47, 42.35], [-1.96, -3.51, 42.37], [4.64, -7.71, 41.84], [-4.09, -7.97, 42.26], [0.27, -7.48, 41.6], [1.01, -10.25, 41.04], [-0.3, -9.17, 41.4], [-3.89, -5.84, 41.24], [2.59, -6.08, 40.87], [0.47, -5.68, 40.35], [3.16, -9.32, 40.48], [-0.03, -2.74, 40.19], [-1.44, -9.36, 40.09], [-3.2, -5.55, 39.66], [-1.83, -6.64, 39.52], [-2.3, -4.08, 39.34], [-1.39, -11.78, 39.34], [1.85, -4.37, 38.94], [0.83, -7.2, 38.87], [0.87, -2.93, 38.71], [0.91, -12.71, 38.48], [-3.54, -8.61, 38.3], [-1.39, -8.18, 38.11], [2.87, -8.87, 38.07], [3.6, -6.28, 37.88], [2.19, -7.31, 37.77], [-1.23, -10.55, 37.5], [-0.07, -3.24, 37.26], [-2.23, -3.54, 36.84], [-4.93, -7.07, 36.85], [-2.77, -6.76, 36.43], [1.47, -7.02, 36.19], [-0.51, -10.83, 35.93], [0.91, -9.8, 35.81], [0.19, -12.4, 35.63], [1.31, -4.65, 35.58], [-0.83, -5.07, 35.39], [3.61, -9.18, 35.21], [-1.83, -6.44, 34.98], [-1.81, -10.71, 34.76], [-0.88, -7.85, 34.59], [1.31, -8.23, 34.36], [0.35, -0.57, 34.32], [0.83, -3.19, 34.07], [-0.5, -2.06, 34.02], [1.47, -5.85, 33.76], [-2.76, -6.02, 33.55], [0.47, -12.89, 33.13], [-2.22, -9.36, 33.09], [-0.06, -9.57, 32.66], [-1.23, -2.33, 32.44], [2.21, -5.58, 32.19], [3.54, -6.71, 32.14], [3.06, -4.1, 31.89], [-1.39, -4.71, 31.84], [1.82, -11.4, 31.62], [-4.52, -7.18, 31.46], [0.89, -9.98, 31.21], [0.91, -5.7, 31.02], [1.84, -8.53, 30.88], [4.02, -8.18, 30.63], [-2.26, -8.8, 30.6], [-1.8, -6.27, 30.47], [-3.2, -7.32, 30.31], [-1.54, -3.44, 30.0], [-0.04, -10.37, 29.79], [-2.2, -10.63, 29.55], [0.52, -7.13, 29.42], [2.58, -6.64, 28.87], [-3.97, -7.12, 28.78], [-0.33, -3.61, 28.74], [1.07, -2.77, 29.28], [-0.07, -5.32, 28.44], [1.29, -12.36, 27.65], [-0.81, -12.29, 27.51], [-1.58, -9.08, 26.96], [3.09, -6.13, 27.25], [-0.91, -3.17, 27.12], [3.44, -7.45, 26.18], [-3.69, -8.88, 26.48], [0.57, -7.35, 26.48], [1.15, -10.09, 26.22], [-0.14, -8.88, 25.92], [-3.79, -6.77, 26.12], [1.9, -4.95, 26.61], [-0.44, -5.38, 26.17]], "largest_force_eV_per_A": 0.062}, "notes_on_the_results": {"warnings": ["Bi₄Ge₃O₁₂'s bare levels, and so the dipole, are those of its partly filled plane, and may be far from a real surface's. So may the line-up, where the crystals hardly bond.", "The joined cell has rearranged, moving an atom of Mg in SrMg₂N₂ by 2.1 Å and an atom of O in Bi₄Ge₃O₁₂ by 1.5 Å, and another search could end elsewhere.", "The crystals have begun to react or mix, and the values include that. These atoms have lost at least half of their shortest bonds to their own crystal, and are bonded to the other: 1 Mg of SrMg₂N₂ (from N to O) and 1 Bi of Bi₄Ge₃O₁₂ (from O to N).", "Alone, the slab of Bi₄Ge₃O₁₂ has rearranged, moving an atom of O by 2.6 Å. Its bare levels are that slab's, and the work is measured against it.", "The joined cell is the search's own, and wasn't started again from the lower bare film, so it may not be the lowest. A lower one would have a higher work, and could have another line-up and dipole.", "The comparison with measurements had each search's own bare slabs and joined cell, so it doesn't test a work that is found this way.", "The comparison with measurements had no search of the whole zone, and took every spin–orbit shift from r²SCAN, so it doesn't test how the edges of Bi₄Ge₃O₁₂ are found here."]}, "run_times": ["structure search with the learned potential PET-MAD and D3 (200 atoms): 1,021 s on 16 vCPUs (AMD EPYC).", "r²SCAN+rVV10 potentials and edges of a bulk crystal in our DFT code, 2 runs (5 to 38 atoms): 6 to 28 s each on 16 vCPUs (AMD EPYC).", "HSE06 band edges of a bulk crystal in our DFT code (5 atoms): 9 s on 16 vCPUs (Intel Xeon).", "HSE06 band edges of a bulk crystal in our DFT code (38 atoms): 45 s on 60 vCPUs (AMD EPYC).", "r²SCAN+rVV10 relaxation of a slab in our DFT code, 5 runs (95 to 200 atoms): 78 to 2,620 s each on 16 vCPUs (Intel Xeon).", "r²SCAN+rVV10 single point of a slab in our DFT code, 4 runs (95 to 200 atoms): 161 to 522 s each on 16 vCPUs (Intel Xeon).", "r²SCAN+rVV10 single point of a slab in our DFT code (200 atoms): 435 s on 60 vCPUs (Intel Xeon).", "r²SCAN+rVV10 relaxation of the film that starts from the table's slab in our DFT code (95 atoms): 125 s on 16 vCPUs (Intel Xeon).", "r²SCAN+rVV10 single point of the film that starts from the table's slab in our DFT code (95 atoms): 426 s on 16 vCPUs (Intel Xeon).", "HSE06 band edges of SrMg₂N₂, at listed points and over the zone, in our DFT code (5 atoms): 11 s on 16 vCPUs (AMD EPYC).", "HSE06 band edges of Bi₄Ge₃O₁₂, at listed points and over the zone, in our DFT code (38 atoms): 43 s on 16 vCPUs (AMD EPYC).", "HSE06 band edges of Bi₄Ge₃O₁₂ over the zone, without and with spin–orbit coupling, each started from r²SCAN, in our DFT code (38 atoms): 4,048 s on 16 vCPUs (Intel Xeon)."]}